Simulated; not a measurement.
{"reaction": "RuCl2(CO)3 + AlH3 → RuHCl(CO)3 + AlH2Cl", "what": "Exchange of ligands in the gas: Cl on Ru changes places with H on the Al of AlH3.", "about": "One reaction of two uncharged molecules in the gas. The first is a precursor for atomic layer or chemical vapour deposition, a fragment of one or the product of its earlier exchanges, and the other a co-reactant, etchant, by-product or radical that it may meet. Such reactions run where doses overlap, and are only analogues of those on a surface. The reaction was listed by rule, so the same pair may react faster in another way, and its molecules may never have been made. Each is taken as a monomer, though some, such as BH3 and many of Al's, dimerise. Formulas show which atoms are joined, and no multiple bonds.", "method": {"program": "PySCF 2.15.1, in Gaussian basis sets with density fitting. Elements beyond Kr have scalar-relativistic core potentials, and lighter ones no relativity.", "search": "The learned potential OrbMol-v2 searched each molecule's shapes, conformers and spins. It sought the path from random guesses with the bonds half made, and by drawing the free molecules together, and followed each saddle down on both sides. Isomers of one complex are taken to interconvert freely.", "structures": "The lowest few forms of each molecule and the lowest path's saddles were relaxed in ωB97X-D3(BJ), in def2-TZVP with def2-SVP on C and H. So were that path's intermediates, and the reactants' complex and the deepest one where the potential binds them by over 34 kJ/mol, in one whole spin. That functional also gave the harmonic vibrations (by finite differences), the dipoles, the Mayer bond orders and the Hirshfeld charges, whose free atoms are spherical, spin-restricted Hartree–Fock ones. A structure that is marked as repeated is ωB97X-V's instead, as are its vibrations.", "energies": "Single points on those structures in def2-TZVPD, with no counterpoise correction. ωB97M-V is the main method, and each molecule has the spin that is lowest in it. Open shells are unrestricted, and so is a singlet saddle, pair's complex or molecule with a partly filled d shell, where ωB97X-D3(BJ) finds that lower. Those states were tested for stability only in that functional, from which the others start. The d⁰ molecules of Cr, Ru and Os were tested too, unless a doubt says otherwise, but are taken as open shells only where all four functionals prefer that by 8 kJ/mol or more, since exact exchange favours it. Other singlet molecules are restricted and untested. r²SCAN has no exact exchange, and usually puts barriers too low. Spin–orbit coupling is left out, but for the levels of free O, OH and halogen atoms, which are from separate first-order PBE0 runs in our DFT code.", "CCSD(T)": "On restricted Hartree–Fock orbitals with a frozen core, in def2-TZVPP, plus MP2's change on going to def2-QZVPP. It isn't extrapolated to a complete basis. Transition metals' outer s and p shells, and the d shells of Ga to Br and In to I, are correlated in these valence bases with no counterpoise correction, which overbinds their saddles and complexes (by up to 26 kJ/mol, or 39%, in a few tests in MP2).", "thermal_terms": "Ideal gases at 1 bar, of rigid rotors with unscaled harmonic vibrations, each in one conformer. The entropy of modes under about 100 cm⁻¹ is damped by Grimme's formula. All the methods share these terms.", "rates": "Transition-state theory from the free reactants over each saddle, with Eckart's tunnelling. That is in series with their meeting, as hard spheres 5 Å across, and with the products' parting, by detailed balance with such a meeting (or for a single product, with its falling apart at kT/h). They're forward rates, in the limit of high pressure, with any complex in a steady state. An error of 10 kJ/mol changes one eightfold at 300 °C. The shared entropies' error can be tenfold too, and isn't in the spread."}, "known_errors": ["Against measurements on small molecules, ωB97M-V missed three of our five marks. Its reaction enthalpies are off by 7 kJ/mol on average (8%) in 27 cases with no transition metal, which passed, and by 20 (24%) in 14 with one, which missed. Its 16 rates of abstraction are off threefold on average, which passed. Its 12 other rates are off twentyfold, and their changes between like cases by 106%, which missed. The worst are its only two of transition metals: Ti(NMe2)4 with NH3 is ten million times too slow, for no known reason, and Fe(CO)4 with H2, which changes spin, 20,000 times too fast. Its 20 activation energies are off by 7 kJ/mol (42%), which missed. In that order CCSD(T), which lacks that Ti case, is off by 6%, 16%, elevenfold, eightfold and 21%. Four more cases have no calculated rate. Nearly all the rates are of silanes and germanes, and none is of Mo, W, Ru, Rh or Ir, nor of an exchange between centres, a silylation, an addition to an oxo or a transfer of O.", "In 47 random cases with a rate, most of them small, a separate search from other random starts gave one over ten times higher in 1 (2%), by 300,000 times, and over ten times lower in 2.", "DFT refines only the potential's lowest saddle for a stage, unless that fails. "], "molecules": {"RuCl2(CO)3": {"spin": "singlet", "reacting_bonds": ["Ru–Cl 2.31 Å, order 0.95"], "charges_e": ["Ru +0.39"], "dipole_D": 5.61, "symmetry_number": 1}, "AlH3": {"spin": "singlet", "reacting_bonds": ["Al–H 1.59 Å, order 0.95"], "charges_e": ["Al +0.49"], "dipole_D": 0.0, "symmetry_number": 6}, "RuHCl(CO)3": {"spin": "singlet", "reacting_bonds": ["Ru–H 1.54 Å, order 0.92"], "charges_e": ["Ru +0.27"], "dipole_D": 3.08, "symmetry_number": 1}, "AlH2Cl": {"spin": "singlet", "reacting_bonds": ["Al–Cl 2.10 Å, order 1.18"], "charges_e": ["Al +0.52"], "dipole_D": 1.3, "symmetry_number": 2}}, "reaction_enthalpy_at_298_K_kJ_mol": {"ωB97M-V": -153.7, "PW6B95-D3(BJ)": -147.3, "PBE0-D3(BJ)": -145.9, "r²SCAN-D4": -141.5, "CCSD(T)": -157.0, "range": "15.5 kJ/mol, 10% of their mean size", "signs": "agree"}, "of_which_zero_point_kJ_mol": 6.8, "reaction_entropy_at_298_K_J_mol_K": 19.5, "ωB97M-V_reaction_free_energy_at_1_bar_kJ_mol": {"100 °C": -161.1, "200 °C": -163.1, "300 °C": -165.2, "400 °C": -167.2}, "paths": [{"whole_spin": "singlet", "tries": 64, "path": "The lowest found. A lower one may exist.", "stages": [{"repeated": "So it was repeated in ωB97X-V, which gave any structure and vibrations here.", "no_barrier": "On the potential the free reactants can fall together into an intermediate with both the old and the new bonds with no barrier. ωB97X-V single points at 20 places on that approach, from -5 to -268 kJ/mol over those molecules in their lowest spins (with the zero of the first run), show none over 4 kJ/mol, though one between two of them wouldn't show, and that functional and basis tend to bind more than ωB97M-V does."}, {"saddle_between": "an intermediate with both the old and the new bonds and the products' complex, by descents in DFT", "imaginary_mode_cm-1": "150i", "enthalpy_over_the_free_reactants_at_298_K_kJ_mol": {"ωB97M-V": -245.1, "PW6B95-D3(BJ)": -238.5, "PBE0-D3(BJ)": -235.3, "r²SCAN-D4": -227.0, "CCSD(T)": -243.6, "range": "18.1 kJ/mol, 8% of their mean size", "signs": "agree"}, "of_which_zero_point_kJ_mol": 13.7, "entropy_at_298_K_J_mol_K": -168.6, "parting": ["Ru–Cl 2.46 Å, order 0.52", "Al–H 1.93 Å, order 0.25"], "forming": ["Ru–H 1.64 Å, order 0.65", "Al–Cl 2.25 Å, order 0.69"], "other_bonds_between_the_two": ["Ru–Al 2.76 Å, order 0.25", "Cl–Al 2.80 Å, order 0.23"], "charge_on_the_first_reactants_atoms_e": 0.09, "structure_Å": "Ru 0.00 0.00 0.00; C 1.85 0.36 -0.28; O 2.96 0.56 -0.41; C -0.71 1.39 -1.27; O -1.15 2.16 -1.97; C -0.04 -1.43 -1.23; O -0.07 -2.31 -1.94; Cl -0.04 1.59 1.87; Cl -2.21 -0.58 0.65; Al -0.31 -0.47 2.70; H -1.60 -0.72 3.56; H 1.09 -0.93 3.30; H 0.46 -1.16 1.07"}], "lowest_complexes_found": [{"what": "the products' complex", "enthalpy_over_the_free_reactants_at_298_K_kJ_mol": {"ωB97M-V": -369.1, "PW6B95-D3(BJ)": -355.4, "PBE0-D3(BJ)": -358.0, "r²SCAN-D4": -350.4, "range": "18.7 kJ/mol, 5% of their mean size", "signs": "agree"}, "entropy_at_298_K_J_mol_K": -151.9, "parting": ["Ru–Cl 4.15 Å, order 0.00", "Al–H 2.62 Å, order 0.05"], "forming": ["Ru–H 1.62 Å, order 0.84", "Al–Cl 2.11 Å, order 1.14"], "other_bonds_between_the_two": ["Ru–Al 2.65 Å, order 0.33", "Ru–H 1.69 Å, order 0.53", "Cl–Al 2.22 Å, order 0.74"], "charge_on_the_first_reactants_atoms_e": -0.02}, {"what": "an intermediate with both the old and the new bonds", "enthalpy_over_the_free_reactants_at_298_K_kJ_mol": {"ωB97M-V": -252.0, "PW6B95-D3(BJ)": -242.8, "PBE0-D3(BJ)": -241.7, "r²SCAN-D4": -234.9, "range": "17.1 kJ/mol, 7% of their mean size", "signs": "agree"}, "entropy_at_298_K_J_mol_K": -156.1, "parting": ["Ru–Cl 2.46 Å, order 0.51", "Al–H 1.80 Å, order 0.34"], "forming": ["Ru–H 1.68 Å, order 0.56", "Al–Cl 2.23 Å, order 0.72"], "other_bonds_between_the_two": ["Ru–Al 2.75 Å, order 0.26"], "charge_on_the_first_reactants_atoms_e": 0.07}, {"what": "the reactants' complex", "enthalpy_over_the_free_reactants_at_298_K_kJ_mol": {"ωB97M-V": -69.8, "PW6B95-D3(BJ)": -69.4, "PBE0-D3(BJ)": -67.6, "r²SCAN-D4": -63.1, "range": "6.7 kJ/mol, 10% of their mean size", "signs": "agree"}, "entropy_at_298_K_J_mol_K": -141.2, "parting": ["Ru–Cl 2.37 Å, order 0.71", "Al–H 1.61 Å, order 0.90"], "forming": ["Ru–H 3.41 Å, order 0.00", "Al–Cl 2.39 Å, order 0.48"], "charge_on_the_first_reactants_atoms_e": 0.33}]}], "rates": {"°C": [100, 200, 300, 400], "log10_rate_constant_cm3_per_molecule_and_s": {"ωB97M-V": [-9.4, -9.3, -9.3, -9.2], "PW6B95-D3(BJ)": [-9.4, -9.3, -9.3, -9.2], "PBE0-D3(BJ)": [-9.4, -9.3, -9.3, -9.2], "r²SCAN-D4": [-9.4, -9.3, -9.3, -9.2], "CCSD(T)": [-9.4, -9.3, -9.3, -9.2], "range": [0.0, 0.0, 0.0, 0.0]}, "ωB97M-V_log10_chance_per_collision": [0.0, 0.0, 0.0, 0.0], "ωB97M-V_limited_at_300_°C_by": "the reactants' meeting, so this is only a ceiling, and the need to line up can make the real rate far lower", "ωB97M-V_tunnelling_factor_at_the_highest_saddle": [1.0, 1.0, 1.0, 1.0]}, "doubts": ["Some of these results are doubtful; see the notes after them."], "notes_on_the_results": {"doubts": ["Its highest saddle lies below the free reactants in electronic energy, where transition-state theory overstates the rate.", "At 100 °C and 1 bar a complex's free energy in ωB97M-V is 151 kJ/mol under both the free reactants' and the products'. So once collisions have cooled it the pair can be held there, and the products may come far more slowly than this rate, which counts only free reactants."]}, "run_times": ["search over shapes, conformers and spins, with the learned potential OrbMol-v2, 4 runs (4 to 9 atoms): 13 to 42 s each on 4 vCPUs (AMD EPYC, Intel Xeon).", "ωB97X-D3(BJ) relaxations and vibrations, and single points in four functionals, in PySCF, 2 runs (9 atoms): 597 to 884 s each on 8 vCPUs (AMD EPYC).", "ωB97X-D3(BJ) relaxations and vibrations, and single points in four functionals, in PySCF, 2 runs (4 atoms): 15 to 25 s each on 4 vCPUs (AMD EPYC).", "search for a reaction's path, with the learned potential OrbMol-v2 (13 atoms): 330 s on 16 vCPUs (AMD EPYC).", "ωB97X-D3(BJ) single points along a path, and a saddle search from its top, in PySCF (13 atoms): 3,509 s on 16 vCPUs (AMD EPYC).", "ωB97X-V single points along a path, in PySCF (13 atoms): 1,048 s on 32 vCPUs (AMD EPYC).", "ωB97X-D3(BJ) saddle search and vibrations, and single points in four functionals, in PySCF (13 atoms): 2,247 s on 16 vCPUs (AMD EPYC).", "ωB97X-D3(BJ) relaxation of a complex, its vibrations, and single points in four functionals, in PySCF, 3 runs (13 atoms): 1,066 to 1,563 s each on 16 vCPUs (AMD EPYC).", "CCSD(T) in a triple-zeta basis, and MP2 in that and a quadruple-zeta one, in PySCF (13 atoms): 4,557 s on 32 vCPUs (AMD EPYC).", "CCSD(T) in a triple-zeta basis, and MP2 in that and a quadruple-zeta one, in PySCF, 2 runs (9 atoms): 1,111 to 2,289 s each on 16 vCPUs (AMD EPYC).", "CCSD(T) in a triple-zeta basis, and MP2 in that and a quadruple-zeta one, in PySCF, 2 runs (4 atoms): 7 to 17 s each on 4 vCPUs (AMD EPYC)."]}